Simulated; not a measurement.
{"formula": "GeP7", "space_group": "P2_1/c", "property": "Seebeck coefficient against doping and temperature", "of": {"carriers": "electrons"}, "method": {"name": "Boltzmann equation at a constant relaxation time, on r²SCAN's bands with spin–orbit coupling", "program": "The DFT code and BoltzTraP2 26.3.1", "known_error": "In our tests on 18 doped crystals with gaps under 1 eV in r²SCAN, it missed 76 measured coefficients by 24 μV/K in the median, and nine in ten by under 100. Our checks add no k-points between the lines that a note describes, so a value can occasionally be off by several times what they show, above all where many bands cross near an edge, as in a supercell."}, "notes": ["Each mass is that of one parabolic band with as many electrons and the same conductivity or Seebeck coefficient. Those are of the electrons alone, and count the undoped crystal's own among them.", "The values without an axis are for grains of all orientations side by side. In so low a symmetry the axes are the conductivity's principal ones, which are found anew at each doping and temperature.", "While one sign of carrier conducts, the coefficient depends on how the relaxation time changes with energy, and not on its length. The second set of values has scattering in proportion to the density of states, which in doped crystals missed measurements by more, nearly always falling short, and sometimes had the wrong sign.", "The highest power factor is sought among the dopings of 10¹⁷ to 10²¹ per cm³ that give the coefficient the carriers' own sign, and leave the Fermi level within 0.5 eV of the gap.", "Doping only moves the Fermi level in the static crystal's bands, which is crude at 10²¹ per cm³. Phonon drag and polarons are left out, and whether the crystal can be so doped or so heated isn't calculated."], "caution": "Some of these results are doubtful; see the notes after them.", "structure": {"cell": {"a": 9.705, "b": 6.571, "c": 12.711, "beta": 121.2}, "sites": [["Ge", "4e", 0.151, 0.0618, 0.3932], ["P", "4e", 0.0437, 0.0733, 0.8192], ["P", "4e", 0.0539, 0.0949, 0.0839], ["P", "4e", 0.2722, 0.597, 0.4083], ["P", "4e", 0.2871, 0.564, 0.6868], ["P", "4e", 0.3618, 0.0652, 0.803], ["P", "4e", 0.3832, 0.1098, 0.3606], ["P", "4e", 0.3968, 0.0801, 0.0886]], "relaxed_in": "r²SCAN", "starting_structure": "a guess, made by putting other elements into another crystal's structure, and relaxing or resizing it with learned potentials"}, "values": {"net_doping_per_cm3": [1e+18, 1e+19, 1e+20, 1e+21], "seebeck_coefficient_microvolt_per_K": {"300 K": [-563, -366, -178, -61], "600 K": [-651, -461, -268, -108], "900 K": [-99, -479, -320, -141]}, "seebeck_coefficient_with_scattering_by_density_of_states_microvolt_per_K": {"300 K": [-511, -314, -131, -17], "600 K": [-566, -400, -207, -54], "900 K": [284, -323, -258, -87]}, "seebeck_coefficient_by_axis_microvolt_per_K": {"best conducting": {"300 K": [-576, -379, -193, -72], "600 K": [-674, -481, -288, -120], "900 K": [138, -514, -336, -150]}, "second": {"300 K": [-556, -358, -168, -35], "600 K": [-621, -436, -241, -81], "900 K": [-265, -418, -293, -120]}, "third": {"300 K": [-553, -355, -170, -63], "600 K": [-648, -457, -265, -109], "900 K": [-265, -483, -319, -141]}}, "conductivity_over_relaxation_time_1e18_per_ohm_m_s": {"300 K": [0.038, 0.38, 3.6, 25], "600 K": [0.031, 0.3, 2.9, 23], "900 K": [0.089, 0.26, 2.4, 21]}, "conductivity_over_relaxation_time_by_axis_1e18_per_ohm_m_s": {"best conducting": {"300 K": [0.044, 0.44, 4.3, 39], "600 K": [0.041, 0.41, 4.0, 37], "900 K": [0.11, 0.38, 3.6, 33]}, "second": {"300 K": [0.042, 0.42, 3.9, 19], "600 K": [0.03, 0.29, 2.8, 17], "900 K": [0.1, 0.23, 2.0, 15]}, "third": {"300 K": [0.028, 0.28, 2.5, 17], "600 K": [0.021, 0.21, 2.0, 16], "900 K": [0.053, 0.18, 1.7, 14]}}, "undoped_seebeck_coefficient_microvolt_per_K": {"600 K": 99, "900 K": 90}, "undoped_seebeck_coefficient_with_scattering_by_density_of_states_microvolt_per_K": {"600 K": 514, "900 K": 367}, "undoped_seebeck_coefficient_by_axis_microvolt_per_K": {"best conducting": {"600 K": 309, "900 K": 294}, "second": {"600 K": 16, "900 K": -46}, "third": {"600 K": -252, "900 K": -165}}, "undoped_conductivity_over_relaxation_time_1e18_per_ohm_m_s": {"600 K": 0.0043, "900 K": 0.09}, "undoped_conductivity_over_relaxation_time_by_axis_1e18_per_ohm_m_s": {"best conducting": {"600 K": 0.0058, "900 K": 0.13}, "second": {"600 K": 0.0048, "900 K": 0.098}, "third": {"600 K": 0.0023, "900 K": 0.048}}, "undoped_carriers_of_each_sign_per_cm3": {"600 K": 5.8e+16, "900 K": 1.4e+18}, "fermi_level_above_the_conduction_band_bottom_eV": {"300 K": [-0.11, -0.05, 0.02, 0.17], "600 K": [-0.27, -0.15, -0.03, 0.15], "900 K": [-0.42, -0.29, -0.11, 0.12]}, "conductivity_mass_in_electron_masses": {"300 K": [0.74, 0.75, 0.79, 1.1], "600 K": [0.93, 0.93, 0.96, 1.2], "900 K": [1.1, 1.1, 1.2, 1.4]}, "seebeck_mass_in_electron_masses": {"300 K": [1.7, 1.7, 1.7, 2.1], "600 K": [1.8, 1.8, 1.8, 2.0], "900 K": [1.9, 1.9, 1.9, 1.9]}, "highest_power_factor_over_relaxation_time_1e10_W_per_m_K2_s": {"300 K": 12, "600 K": 29, "900 K": 42}, "doping_at_that_power_factor_per_cm3": {"300 K": 1e+20, "600 K": 5e+20, "900 K": 7e+20}, "seebeck_coefficient_at_that_power_factor_microvolt_per_K": {"300 K": -156, "600 K": -147, "900 K": -168}, "gap_of_these_bands_eV": 0.77}, "ground_state": {"method": "r²SCAN", "program": "dft", "energy_above_hull_meV_per_atom": null, "magnetic_order": "none"}, "notes_on_the_results": {"notes": ["The undoped crystal's own electrons and holes change the coefficient by 10 μV/K or more up to 10¹⁹ per cm³ at 900 K, and the second set's often at heavier doping and lower temperature too. Those values hang on the gap, and on giving electrons and holes the same relaxation time. r²SCAN usually makes a gap too narrow. HSE06 gives these bands a gap of 1.12 eV.", "The bands have a gap of 0.77 eV, against a gap of 0.77 eV without spin–orbit coupling.", "Within 0.3 eV of their bottom, the conduction bands have minima at a point near k = (0.08, 0.35, −0.33) (4 valleys), at a point near k = (0, 0.2, 0) (2 valleys, 0.16 eV higher), at the zone-boundary point k = (0, 0.5, 0.5) (one valley, shared by 2 bands, 0.19 eV higher) and at a point near k = (0.08, 0, 0.17) (2 valleys, 0.20 eV higher). Here k is in the reciprocal axes of the conventional cell. Valleys with a barrier of under 15 meV between them count as one. Where two bands cross, the interpolation can make the crossing look like a valley.", "The sums count the calculated bands' states within 1.2 eV of the band edges, with BoltzTraP2's limit on the Fermi function's argument (fd._FD_XMAX) set to 60. For the second set, our script finds the mean squared velocity at each energy in bins of 0.005 meV, on up to eight randomly shifted k-meshes.", "BoltzTraP2 interpolated the bands from 708 k-points that symmetry leaves distinct, and misses further points near the edges by about 1 meV. The crystal's lattice planes lie up to 10.9 Å apart, so each k-point near a band edge was put on a line of 12 across the zone, at right angles to those planes. As a check, the sums were repeated with lines of half as many, and with a Fourier series that is smoother from one line to the next, each time with other random shifts. That changes the given tables of Seebeck coefficients and conductivities by 3% or less, with a coefficient's size taken as at least 86 μV/K and at most 500.", "The undoped values hang on the gap, and the coefficient above all on the assumption that electrons and holes have the same relaxation time. At 600 K they hold only for a perfect crystal, since a real one's defects can outnumber so few carriers. At 300 K so few carriers cross the gap that they aren't given.", "The remaining notes are on the crystal's structure and ground state.", "At its size, the gap in r²SCAN is typically 20 to 40% too narrow, by our tests, and can be under half the real one."]}, "run_times": {"this_property": ["r²SCAN+SOC single point with band energies, 5 runs (32 atoms, 32 k-points): from 31 s (bands at 9 k-points) to 4.9 min (bands at 145 k-points) on 16 vCPUs (Intel Xeon), summing to 12 min.", "r²SCAN+SOC single point with band energies, 2 runs (32 atoms, 32 k-points, bands at 176 k-points): 3.8 to 7.1 min each on 16 vCPUs (Intel Xeon).", "BoltzTraP2, band interpolation and Boltzmann transport, 3 runs (32 atoms, 20 bands): from 27 s to 47 s (both of those: 708 irreducible k-points) on 4 vCPUs (AMD EPYC), summing to 2.0 min.", "BoltzTraP2, band interpolation and search for valleys (32 atoms, 20 bands, 362 irreducible k-points): 7 s on 4 vCPUs (AMD EPYC).", "Together these used 6.3 vCPU-hours."]}}